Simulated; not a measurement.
{"formula": "Zr5Mn4Ga", "space_group": "Pmmm", "property": "orbital make-up of the electronic states", "method": {"name": "r²SCAN, with Löwdin's projections of the states", "program": "our DFT code", "known_error": "In our tests on 61 crystals, our DFT code and VASP agreed within 0.05 eV on a centre and 1 point on a share nine times in ten, but another choice of orbitals often changes a share by 10 to 60% of itself, and typically moves a centre by 0.1 eV, or by 0.3 for an early metal's d and 0.7 for a metal's p."}, "notes": ["Our DFT code projects the states on free atoms' orbitals, made orthogonal by Löwdin's method, and our own script averages over energy, so counts and shares are approximate.", "A shell's centre is the mean energy of the middle 80% of its filled states, over all its element's atoms, and its marks are the means around their 10% and 90% points. Its count includes its share of the bonds, so a formally empty shell has one too.", "Energies are from the Fermi level, and states are counted down to −12 eV, or −17 for Zr 4d, Ga 4s and Ga 4p. A shell may have gaps between its marks, so its centre is a mean and needn't be a level. Weight in a distant band can pull a mark far out, and the centre too.", "Densities of states are of both spins, and are converged to about 5%, except beside narrow peaks and in dips. Those at the Fermi level are averaged over about 0.1 eV, so beside a steep edge they take in its tail.", "The rest of the states lies in shells that aren't named, such as most elements' outer s, or in no orbital, as between the atoms. Most metals' empty p shells aren't projected on, so their neighbours' counts and shares take in part of that weight.", "The remaining notes are on the crystal's structure and ground state.", "r²SCAN can give a metal moments that are too large, or that the real one lacks, and can choose the wrong order.", "r²SCAN's large moments on Mn made several metals' volumes over 5% too large in our tests."], "caution": "The crystal's structure or ground state is in some doubt; see the notes after the results.", "values": {"filled_shells": {"Zr 4d": {"electrons_per_atom": 3.3, "centre_eV": -1.54, "lower_mark_eV": -3.6, "upper_mark_eV": -0.3}, "Mn 3d": {"electrons_per_atom": 5.6, "centre_eV": -2.43, "lower_mark_eV": -3.4, "upper_mark_eV": -0.7}, "Ga 4s": {"electrons_per_atom": 1.2, "centre_eV": -6.66, "lower_mark_eV": -8.1, "upper_mark_eV": -3.4}, "Ga 4p": {"electrons_per_atom": 2.4, "centre_eV": -2.46, "lower_mark_eV": -5.3, "upper_mark_eV": -0.6}}, "states_at_the_fermi_level_per_eV_per_atom": 0.71, "mean_states_per_eV_per_atom_in_ranges_from_the_fermi_level": {"−1.5 to 0 eV": 1.15, "−0.3 to 0 eV": 0.93, "0 to 0.3 eV": 0.62, "0 to 1.5 eV": 0.77}, "shares_at_the_fermi_level_percent": {"Zr 4d": 62, "Mn 3d": 22, "Ga 4p": 4, "the rest": 12}, "states_at_the_fermi_level_per_eV_per_atom_of_its_element": {"Zr 4d": 0.88, "Mn 3d": 0.38, "Ga 4s": 0.022, "Ga 4p": 0.27}}, "structure": {"cell": {"a": 3.087, "b": 4.009, "c": 15.197}, "sites": [["Zr", "1a", 0, 0, 0], ["Zr", "2q", 0, 0, 0.1997], ["Zr", "2q", 0, 0, 0.4008], ["Mn", "2t", 0.5, 0.5, 0.1006], ["Mn", "2t", 0.5, 0.5, 0.2953], ["Ga", "1h", 0.5, 0.5, 0.5]], "relaxed_in": "r²SCAN", "starting_structure": "a guess, made by putting other elements into a known structure and scaling its cell"}, "ground_state": {"method": "r²SCAN", "program": "our DFT code", "energy_above_hull_meV_per_atom": 132, "magnetic_order": "antiferromagnetic"}, "notes_on_the_results": {"notes": ["Within 1.5 eV of the Fermi level the density of states, per eV and atom and averaged over about 0.1 eV, is highest (1.49) at −0.60 eV. It stays above half of that from −1.48 to −0.03 eV. Within 1.5 eV of the Fermi level it is lowest (0.60) at +0.15 eV.", "The remaining notes are on the crystal's structure and ground state.", "The crystal's relaxation began in space group P4/mmm with 10 atoms in the primitive cell, and didn't keep that symmetry.", "Against the structure on which the magnetic orders were first compared, the lowest one's relaxation strains the crystal by up to 14.8%."]}, "run_times": {"this_property": ["Our DFT code, r²SCAN single point with density of states (20 atoms, 300 k-points, 1,701-point k-mesh for the density of states, spin-polarised): 14 min on 16 vCPUs (AMD EPYC)."]}}